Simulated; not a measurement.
{"property": "segregation of a dopant, solute or vacancy to a planar fault", "host": "Mo", "host_structure": "bcc", "fault": "top of the slip by 1/2[1 1 -1] on (1 1 2)", "guest": "Os on a site of Mo", "series": ["Guests on sites of Mo at the top of the slip by 1/2[1 1 -1] on (1 1 2) in bcc Mo"], "definition": "A segregation energy is that of the cell with the guest at a site, less that with it at the reference, 11.0 Å from the fault's middle. A negative one means that the fault binds the guest. The crystal has slipped by 0.43 of the vector, where its energy is highest, so a negative one lowers the barrier to slip.", "method": "r²SCAN, with plane waves and PAW, in a fixed periodic cell of 102 sites, in which the faults lie 22 Å apart and the guest 8.9 Å from its images. The learned potential PET-MAD, which knows no charge, relaxed 15 starts, with the guest or its neighbours pushed off each site. r²SCAN relaxed every atom, from each ideal site, keeping each start's symmetry, with each atomic plane's centre held sideways. The plane waves faded out smoothly about a cutoff of 540 eV, with Gaussian smearing of 0.2 eV, and energies are taken to zero width. It was relaxed on 4×4×1 k-points, and its energy is on 7×7×2. The DFT code's search for lower electronic states ran on each final structure, on the coarser mesh, and included magnetic ones. PBEsol and RPBE repeated the main sites as single points on r²SCAN's structures, at 330 and 330 eV. The structures were scaled by 0.993 for PBEsol and 1.008 for RPBE, which brings the pure host to that functional's own volume. There is no spin–orbit coupling, and no vibration or temperature. Neighbours are listed out to 3.33 Å, or to 1.22 times the nearest one's distance if that is more.", "known_errors": "These segregation energies haven't been checked against measurements. Wider or longer cells, or denser k-meshes, moved the energies of ten substitutional solutes in nonmagnetic elemental metals by 0.005 eV (5%) on average, and at most by 0.02. Larger cells weren't tried in compounds. A search with three times the starts and no symmetry changed one of 13 cases drawn at random, none of them an interstitial, by over 0.01 eV. That was Ni in TiN, by 0.06, which can leave its site in several directions. A metal's expansion is an estimate, corrected by the finer mesh's stress and a guessed stiffness, and can differ by 0.05 Å from its relaxed structure's.", "segregation_energy_on_the_site_nearest_the_fault's_middle_eV": {"r2SCAN": -0.583, "PBEsol": -0.586, "RPBE": -0.574}, "agreement": "The methods agree on the sign. They span 0.012, or 2% of their mean size.", "sites": [{"height_ang": -0.75, "segregation_energy_eV": {"r2SCAN": -0.583, "PBEsol": -0.586, "RPBE": -0.574}, "r2SCAN": {"without_the_guest": {"neighbours_ang": "2 Mo at 2.701, 3 Mo at 2.724, 2 Mo at 2.729, 1 Mo at 2.857, 3 Mo at 3.147", "bader_charge_e": -0.03}, "neighbours_ang": "1 Mo at 2.618, 1 Mo at 2.629, 2 Mo at 2.680, 2 Mo at 2.699, 1 Mo at 2.744, 1 Mo at 2.882, 3 Mo at 3.083", "move_off_the_site_ang": 0.1, "bader_charge_e": -1.16, "segregation_on_the_coarser_mesh_eV": -0.605}}, {"height_ang": -2.03, "segregation_energy_eV": {"r2SCAN": -0.35, "PBEsol": -0.347, "RPBE": -0.336}, "r2SCAN": {"without_the_guest": {"neighbours_ang": "1 Mo at 2.715, 4 Mo at 2.727, 2 Mo at 2.730, 1 Mo at 2.857, 1 Mo at 3.139, 4 Mo at 3.150", "bader_charge_e": 0.02}, "neighbours_ang": "1 Mo at 2.675, 1 Mo at 2.708, 2 Mo at 2.717, 1 Mo at 2.750, 2 Mo at 2.763, 1 Mo at 2.828, 1 Mo at 3.095, 2 Mo at 3.108, 2 Mo at 3.136", "move_off_the_site_ang": 0.05, "bader_charge_e": -1.17, "segregation_on_the_coarser_mesh_eV": -0.358}}, {"height_ang": -3.32, "segregation_energy_eV": {"r2SCAN": -0.129}, "r2SCAN": {"without_the_guest": {"neighbours_ang": "1 Mo at 2.715, 3 Mo at 2.722, 4 Mo at 2.730, 1 Mo at 3.139, 3 Mo at 3.145, 2 Mo at 3.152", "bader_charge_e": 0.01}, "neighbours_ang": "4 Mo at 2.731, 3 Mo at 2.736, 1 Mo at 2.743, 2 Mo at 3.112, 3 Mo at 3.124, 1 Mo at 3.127", "move_off_the_site_ang": 0.01, "bader_charge_e": -1.2, "segregation_on_the_coarser_mesh_eV": -0.128}}, {"height_ang": -9.74, "segregation_energy_eV": {"r2SCAN": 0.012}, "r2SCAN": {"without_the_guest": {"neighbours_ang": "7 Mo at 2.728, 1 Mo at 2.732, 5 Mo at 3.150, 1 Mo at 3.154", "bader_charge_e": 0.0}, "neighbours_ang": "7 Mo at 2.738, 1 Mo at 2.741, 1 Mo at 3.121, 5 Mo at 3.128", "move_off_the_site_ang": 0.0, "bader_charge_e": -1.23, "segregation_on_the_coarser_mesh_eV": 0.004}}, {"height_ang": -11.03, "role": "the reference", "stands_at_eV": 0.0, "r2SCAN": {"without_the_guest": {"neighbours_ang": "8 Mo at 2.729, 6 Mo at 3.150", "bader_charge_e": 0.0}, "neighbours_ang": "8 Mo at 2.738, 4 Mo at 3.125, 2 Mo at 3.128", "move_off_the_site_ang": 0.0, "bader_charge_e": -1.23}}], "relaxation_volume_at_the_reference_from_the_cell's_pressure_r2SCAN_ang3": -1.5, "clean_fault_r2SCAN": {"energy_mJ_per_m2": 1591, "expansion_along_the_normal_ang": 0.18, "volume_for_each_site_ang3": 15.77}, "perfect_crystal_r2SCAN": {"space_group": "Im-3m (229)", "unstrained_cell_to_which_the_indices_refer": {"a_ang": 3.151, "b_ang": 3.151, "c_ang": 3.151, "alpha": 90.0, "beta": 90.0, "gamma": 90.0}, "bulk_modulus_at_fixed_shape_and_sites_GPa": 272}, "structures_r2SCAN": {"about": "The atoms are those nearest the guest, in Å from it, with z along the fault's normal.", "cell_ang": [[0.0, -8.912, 0.0], [8.186, 4.456, 0.0], [0.646, -2.228, 22.051]], "at_a_height_of_-0.75_ang": ["Os 0.000 0.000 0.000", "Mo 2.615 -0.003 0.123", "Mo 0.866 0.000 -2.483", "Mo -0.328 2.153 1.561", "Mo -0.329 -2.156 1.559", "Mo -0.949 2.238 -1.171", "Mo -0.946 -2.238 -1.174", "Mo -2.741 -0.003 0.125", "Mo 0.613 -0.001 2.816", "Mo 1.775 2.227 -1.179", "Mo 1.774 -2.230 -1.180", "Mo -1.854 -0.001 -2.463", "Mo -2.141 0.000 2.917", "Mo 2.439 -2.258 1.612", "Mo 2.446 2.256 1.610", "Mo -3.028 -2.215 1.600", "Mo -3.030 2.216 1.596", "Mo 3.588 -0.001 -2.460", "Mo -0.041 2.227 -3.739", "Mo -0.041 -2.229 -3.739", "Mo 3.332 -0.001 2.867", "Mo -0.044 -4.457 0.122", "Mo -3.678 2.235 -1.174", "Mo -3.679 -2.237 -1.172", "Mo -1.209 2.220 4.150", "Mo -1.209 -2.223 4.150", "Mo 1.509 2.225 4.150", "Mo 1.509 -2.225 4.151"], "at_the_reference": ["Os 0.000 0.000 0.000", "Mo 0.907 2.238 1.290", "Mo -0.907 -2.238 -1.290", "Mo 0.907 -2.238 1.290", "Mo 0.913 0.000 -2.581", "Mo 2.738 0.000 -0.001", "Mo -0.913 0.000 2.581", "Mo -0.907 2.238 -1.290", "Mo -2.738 0.000 0.001", "Mo 1.805 0.000 2.548", "Mo -1.805 0.000 -2.548", "Mo 1.810 -2.210 -1.274", "Mo -1.810 2.210 1.274", "Mo 1.810 2.210 -1.274", "Mo -1.810 -2.210 1.274", "Mo 3.632 -2.226 1.282", "Mo -3.632 2.226 -1.282", "Mo 3.632 2.227 1.282", "Mo -3.632 -2.227 -1.282", "Mo 0.000 -2.226 -3.855", "Mo 0.000 2.226 3.855", "Mo 0.000 2.226 -3.855", "Mo 0.000 -2.226 3.855", "Mo -3.636 0.000 2.568", "Mo 3.636 0.000 -2.568", "Mo 0.000 -4.456 0.000"]}, "run_times": ["r²SCAN relaxation of the perfect crystal, in the DFT code (1 atoms): 13 s on 8 vCPUs (AMD EPYC).", "r²SCAN single points of the perfect crystal, in the DFT code, in which at least one calculation stopped for want of memory (17 atoms): 650 s on 8 vCPUs (AMD EPYC).", "r²SCAN relaxations and single points along a slip, in the DFT code, 2 runs (17 atoms): 301 to 2,166 s each on 16 vCPUs (AMD EPYC).", "a search of a guest's sites and forms on the learned potential PET-MAD (102 atoms): 26 s on 16 vCPUs (Intel Xeon).", "r²SCAN runs of the wide cell without a guest, in the DFT code, 2 runs (102 atoms): 145 to 820 s each on 16 vCPUs (AMD EPYC).", "r²SCAN relaxation and single point of a guest at one site, in the DFT code, 5 runs (102 atoms): 1,805 to 3,486 s each on 16 vCPUs (AMD EPYC, Intel Xeon).", "PBEsol search for the perfect crystal's volume, in the DFT code (1 atoms): 5 s on 8 vCPUs (AMD EPYC).", "PBEsol single points on r²SCAN's structures, in the DFT code, 3 runs (102 atoms): 550 to 1,727 s each on 16 vCPUs (AMD EPYC, Intel Xeon).", "RPBE search for the perfect crystal's volume, in the DFT code (1 atoms): 6 s on 8 vCPUs (AMD EPYC).", "RPBE single points on r²SCAN's structures, in the DFT code, 3 runs (102 atoms): 498 to 677 s each on 16 vCPUs (AMD EPYC, Intel Xeon 6975P-C)."]}